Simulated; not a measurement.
{"formula": "Zr6MnSi2", "space_group": "P-62m", "property": "magnetic ordering temperature, exchange couplings and magnons", "method": {"name": "r²SCAN linear response, with a classical Monte Carlo", "program": "The DFT code and UppASD 6.0.2"}, "notes": ["The spins are turned slightly, with all the electrons free to relax, and the energy is mapped on E = −Σ J e·e over pairs of unit vectors, so a positive J favours parallel spins.", "The Curie–Weiss temperature is much rougher than an ordering temperature, and can have the wrong sign where couplings compete.", "A coupling's neighbours are the number of such pairs that an atom of its first site has, on average.", "An element's sites are numbered as they come in the structure.", "The remaining notes are on the crystal's structure and ground state.", "r²SCAN can give a metal moments that are too large, or that the real one lacks, and can choose the wrong order."], "structure": {"cell": {"a": 7.435, "c": 3.718}, "sites": [["Zr", "3f", 0.4123, 0, 0], ["Zr", "3g", 0.7475, 0, 0.5], ["Mn", "1a", 0, 0, 0], ["Si", "2d", "1/3", "2/3", 0.5]], "relaxed_in": "r²SCAN", "starting_structure": "a guess, made by putting other elements into a known structure and scaling its cell"}, "values": {"curie_temperature_K": 289, "mean_field_temperature_K": 442, "curie_weiss_temperature_K": 442, "model_keeps_the_order": true, "magnon_bandwidth_meV": 192, "spin_wave_stiffness_meV_Å2": 575, "exchange_stiffness_pJ_per_m": 2.8, "mean_spins_with_what_they_induce_μB": {"Mn": 2.18}, "chief_couplings": [{"pair": "Mn–Mn", "distance_Å": 3.72, "neighbours": 2, "J_meV": 40.3}, {"pair": "Mn–Mn", "distance_Å": 7.44, "neighbours": 6, "J_meV": 1.6}, {"pair": "Mn–Mn", "distance_Å": 7.44, "neighbours": 2, "J_meV": -0.3}, {"pair": "Mn–Mn", "distance_Å": 8.31, "neighbours": 12, "J_meV": 0.6}, {"pair": "Mn–Mn", "distance_Å": 10.52, "neighbours": 12, "J_meV": 0.7}, {"pair": "Mn–Mn", "distance_Å": 11.16, "neighbours": 2, "J_meV": 2.9}]}, "ground_state": {"method": "r²SCAN", "program": "dft", "energy_above_hull_meV_per_atom": 102, "magnetic_order": "ferromagnetic"}, "notes_on_the_results": {"notes": ["In this calculation it is a metal. The moment on Zr2 (0.13 μB) counts as induced, and not as a spin. Induced moments are by Hirshfeld's partitioning.", "All of one atom's couplings add up to: Mn +114 meV. The model fades them out between 12 and 24 Å, and each sum is of the faded ones, though the chief couplings are given whole.", "In the model this order is stable against every small turn, so no spiral, canting or other order lies lower.", "The magnons are from linear spin-wave theory without anisotropy. Their stiffness is the geometric mean of three principal values that run from 430 to 1100 meV Å². The higher magnons would be broadened by the electrons' spin flips.", "The response is on a k-mesh of 637 points, with a smearing of 0.1 eV.", "A metal's distant couplings converge slowly. In our test on 142 metals of up to 16 atoms, by the force theorem, a k-mesh 1.5 times as fine, with the couplings faded out by 36 Å, changed the mean-field temperature by a median 1%. It changed those stiffnesses and magnon speeds that we would give as values by a median 3%, and one in ten by over 14%, and it reversed the order's stability against small turns in 9 of the metals."]}, "run_times": {"this_property": ["r²SCAN single point (9 atoms, 112 k-points, spin-polarised, light settings): 13 s on 4 vCPUs (AMD EPYC).", "r²SCAN single point with exchange couplings (9 atoms, 637 k-points, spin-polarised): 13 min on 8 vCPUs (Intel Xeon).", "UppASD, classical Heisenberg Monte Carlo temperature scan with the model's ground state and spin waves (1 spin and 168 couplings per cell, supercells of some thousands of spins): 2.7 min on 2 vCPUs (AMD EPYC).", "Together these used 1.8 vCPU-hours."]}}